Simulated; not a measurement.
{"solid": "Hf27P16", "about": "A crystal that was calculated as a possible film or rival in conductors' atomic layer deposition. It may be unstable, or no solid at these temperatures. It was relaxed from a database's structure, with no shaking. No other forms were searched, so this needn't be the lowest or the usual one.", "method": "Plane-wave PAW DFT, with no Hubbard U or spin–orbit coupling. rev-vdW-DF2 made the structures, and the other functionals are single points on those. Each energy had a search for lower electronic states, and is extrapolated to no smearing. optB88-vdW is close kin to rev-vdW-DF2, so their agreement shows little, and RPBE has no dispersion, which leaves layered and molecular crystals strained or unbound. Every functional's thermal terms come from rev-vdW-DF2's harmonic phonons (by phonopy), at a fixed volume, with no electronic, magnetic or configurational entropy. Melting, sublimation and other changes of phase are ignored.", "no_result": "Its calculation crashed, or ran out of time or memory.", "run_times": ["rev-vdW-DF2 relaxation of a crystal (43 atoms): 329 s on 16 vCPUs (AMD EPYC).", "a run of the DFT code that needed more memory: 762 s on 16 vCPUs (Intel Xeon).", "a run of the DFT code that needed more memory: 464 s on 32 vCPUs (AMD EPYC).", "a run of the DFT code that needed more memory: 773 s on 60 vCPUs (Intel Xeon)."]}